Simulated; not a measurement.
{"formula": "AlAsS4", "space_group": "I222", "property": "Raman spectrum", "method": {"name": "harmonic modes at Γ, from force constants by displacements in r²SCAN+rVV10, and Born charges and Raman tensors by perturbation theory in r²SCAN, with Placzek's formula for a powder's areas at 532 nm and 300 K, off resonance", "program": "The DFT code, with our own scripts for the modes, their symmetries and their areas", "known_error": "In our tests on 40 insulators, half of 110 measured Raman lines were met within 1.4%, and nine in ten within 7%; the line of largest area was the one that is measured strongest in 8 of 10 crystals (whose spectra we took from memory), and no efficiency was set against a measured one."}, "notes": ["Strongest means of largest area. Widths aren't calculated, and a narrow line may stand taller.", "Only a few kinds of bond are examined in naming a mode's motion, so it may also stretch others.", "Stability away from Γ wasn't calculated.", "The remaining notes are on the crystal's structure and ground state.", "The gap in r²SCAN+rVV10 is typically 20 to 30% too narrow, by our tests."], "caution": "Some of these results are doubtful; see the notes after them.", "values": {"lines_allowed_by_symmetry": 15, "strongest_line_cm-1": 396, "strongest_line_percent_of_area": 57, "strongest_line_efficiency_1e-9_per_cm_per_sr": 2000, "total_efficiency_1e-9_per_cm_per_sr": 3600, "lines": [{"frequency_cm-1": 73, "symmetry": "B3", "area_percent_of_strongest": "<1", "kinetic_energy_and_motion": "S 100%"}, {"frequency_cm-1": 124, "symmetry": "B2", "area_percent_of_strongest": 6, "kinetic_energy_and_motion": "S 49%, Al 33%, As 18%"}, {"frequency_cm-1": 129, "symmetry": "A", "area_percent_of_strongest": 14, "kinetic_energy_and_motion": "S 100%"}, {"frequency_cm-1": 131, "symmetry": "B1", "area_percent_of_strongest": 4, "kinetic_energy_and_motion": "S 49%, Al 37%"}, {"frequency_cm-1": 162, "symmetry": "B2", "area_percent_of_strongest": 11, "kinetic_energy_and_motion": "S 82%, As 18%"}, {"frequency_cm-1": 170, "symmetry": "B1", "area_percent_of_strongest": 4, "kinetic_energy_and_motion": "S 77%, As 23%"}, {"frequency_cm-1": 282, "symmetry": "B3", "area_percent_of_strongest": 7, "kinetic_energy_and_motion": "S 54%, As 36%"}, {"frequency_cm-1": 326, "symmetry": "A", "area_percent_of_strongest": 4, "kinetic_energy_and_motion": "S 100%"}, {"frequency_cm-1": 354, "symmetry": "B1", "area_percent_of_strongest": 7, "kinetic_energy_and_motion": "S 62%, Al 25%"}, {"frequency_cm-1": 365, "symmetry": "B2", "area_percent_of_strongest": 11, "kinetic_energy_and_motion": "S 60%, Al 27%; stretches Al–S and As–S"}, {"frequency_cm-1": 382, "symmetry": "B3", "area_percent_of_strongest": "<1", "kinetic_energy_and_motion": "S 52%, Al 29%, As 19%; stretches As–S"}, {"frequency_cm-1": 396, "symmetry": "A", "area_percent_of_strongest": 100, "kinetic_energy_and_motion": "S 100%; stretches As–S"}, {"frequency_cm-1": 458, "symmetry": "B1", "area_percent_of_strongest": "<1", "kinetic_energy_and_motion": "S 56%, Al 26%, As 18%; stretches As–S and Al–S"}, {"frequency_cm-1": 466, "symmetry": "B2", "area_percent_of_strongest": "<1", "kinetic_energy_and_motion": "S 53%, Al 29%, As 18%; stretches As–S and Al–S"}, {"frequency_cm-1": 505, "symmetry": "B3", "area_percent_of_strongest": 5, "kinetic_energy_and_motion": "Al 49%, S 39%; stretches Al–S"}], "optical_modes_by_where_symmetry_allows_them": {"Raman": "3A", "Raman and infrared": "4B1 + 4B2 + 4B3"}, "mean_electronic_permittivity": 4.28}, "structure": {"cell": {"a": 5.825, "b": 5.914, "c": 8.911}, "sites": [["Al", "2a", 0, 0, 0], ["As", "2b", 0.5, 0, 0], ["S", "8k", 0.2383, 0.2923, 0.3714]], "relaxed_in": "r²SCAN+rVV10", "starting_structure": "a guess, made by putting other elements into another crystal's structure, and relaxing or resizing it with learned potentials"}, "ground_state": {"method": "r²SCAN+rVV10", "program": "dft", "energy_above_hull_meV_per_atom": 101, "magnetic_order": "none"}, "notes_on_the_results": {"notes": ["In the vibration at 396 cm⁻¹, with the largest move of an atom taken as 0.1 Å, the first-order changes of length include +0.09 Å for As–S (2.18 Å long) and +0.05 Å for Al–S (2.27 Å long).", "With a least direct gap of only 2.14 eV in r²SCAN+rVV10, the Raman strengths are rough, and in our test a gap of 1.2 eV gave ZnO the wrong strongest line. They grow fast as a gap narrows, so any error in the gap shows in them, and a laser of 2.33 eV that is near the real gap, or above it, gives other strengths, by resonance.", "Polar modes are given at their transverse frequencies, with only the Raman area that is scattered within about 15 cm⁻¹ of those. Their longitudinal and oblique waves scatter at other frequencies, up to 528 cm⁻¹, and are left out of the lines, the total and the shares.", "The remaining notes are on the crystal's structure and ground state.", "Another structure of this formula, one built by analogy with a form of AlPS₄, in space group P-42c, lies 14 meV per atom below the crystal."]}, "run_times": {"this_property": ["r²SCAN+rVV10 finite-difference Γ-point phonons with their ground state (6 atoms, 5×5×5 k-mesh): 52 s on 16 vCPUs (Intel Xeon).", "r²SCAN DFPT permittivity and Born charges with their ground state (6 atoms, 5×5×5 k-mesh, further k-points of its own for the field's response): 11 s on 16 vCPUs (Intel Xeon).", "r²SCAN DFPT Raman tensors and χ⁽²⁾ with their ground state (6 atoms, 4×4×4 k-mesh, further k-points of its own for the field's response): 48 s on 16 vCPUs (Intel Xeon).", "Together these used 30 vCPU-minutes."]}}